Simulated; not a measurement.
{"formula": "Sc3MgIr8", "space_group": "P3m1", "property": "Bader charges", "method": {"name": "r²SCAN, with Bader's analysis of the density", "program": "our DFT code", "known_error": "In our tests on over 100 crystals, our DFT code's and VASP's mean charges of an element differed by 0.01 e in the median, and by about 0.3 e at most, in perchlorates, where our DFT code's match a calculation with all the electrons."}, "notes": ["Sites are numbered by element in the order of the structure's list, and are given only where an element's atoms differ by 0.05 e or more.", "A Bader charge is not an oxidation state: in a salt it's usually smaller, and in an alloy it also counts how the atoms share the space.", "Our own script averages the atoms' charges, and gives any maximum of the density on a bond between two like atoms of a non-metal or metalloid to those atoms.", "Electrons between the atoms, as in an electride, count as an atom's unless the density has a maximum there.", "The values leave out spin–orbit coupling."], "structure": {"cell": {"a": 5.191, "c": 8.451}, "sites": [["Sc", "1a", 0, 0, 0], ["Sc", "1a", 0, 0, 0.366], ["Sc", "1b", "1/3", "2/3", 0.5167], ["Mg", "1b", "1/3", "2/3", 0.8753], ["Ir", "1c", "2/3", "1/3", 0.4352], ["Ir", "1c", "2/3", "1/3", 0.9355], ["Ir", "3d", 0.4953, 0.5047, 0.187], ["Ir", "3d", 0.8373, 0.1627, 0.6861]], "relaxed_in": "r²SCAN", "starting_structure": "a guess, made by putting other elements into another crystal's structure, and relaxing or resizing it with learned potentials"}, "values": {"mean_charges_e": {"Sc": 1.68, "Mg": 1.64, "Ir": -0.83}, "charges_of_unlike_sites_e": {"Ir1": -0.67, "Ir2": -0.76, "Ir3": -0.86, "Ir4": -0.88}, "mean_basin_volumes_Å3": {"Sc": 10.6, "Mg": 5.8, "Ir": 20.0}}, "ground_state": {"method": "r²SCAN", "program": "our DFT code", "energy_above_hull_meV_per_atom": 0, "magnetic_order": "none"}, "notes_on_the_results": {"notes": ["The remaining notes are on the crystal's structure and ground state.", "Spin–orbit coupling takes the ground state's density of states at the Fermi level from 0.42 to 0.54 per eV per atom."]}, "run_times": {"this_property": ["Our DFT code, r²SCAN single point with Bader charges (12 atoms, 450 k-points): 59 s on 4 vCPUs (AMD EPYC)."]}}